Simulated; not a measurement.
{"reaction": "Cu(P(CH3)3)(acac) + Si2H6 → CuH(P(CH3)3) + CH3C(O)CHC(CH3)OSiH2SiH3", "what": "Exchange of ligands in the gas: acac on Cu changes places with H on the Si of Si2H6.", "abbreviations": {"acac": "acetylacetonate, C5H7O2"}, "about": "One reaction of two uncharged molecules in the gas. The first is a precursor for atomic layer or chemical vapour deposition, a fragment of one or the product of its earlier exchanges, and the other a co-reactant, etchant, by-product or radical that it may meet. Such reactions run where doses overlap, and are only analogues of those on a surface. The reaction was listed by rule, so the same pair may react faster in another way, and its molecules may never have been made. Each is taken as a monomer, though some, such as BH3 and many of Al's, dimerise. Formulas show which atoms are joined, and no multiple bonds.", "method": {"program": "PySCF 2.15.1, in Gaussian basis sets with density fitting. Elements beyond Kr have scalar-relativistic core potentials, and lighter ones no relativity.", "search": "The learned potential OrbMol-v2 searched each molecule's shapes, conformers and spins. It sought the path from random guesses with the bonds half made, and by drawing the free molecules together, and followed each saddle down on both sides. Isomers of one complex are taken to interconvert freely.", "structures": "The lowest few forms of each molecule and the lowest path's saddles were relaxed in ωB97X-D3(BJ), in def2-TZVP with def2-SVP on C and H. So were that path's intermediates, and the reactants' complex and the deepest one where the potential binds them by over 34 kJ/mol, in one whole spin. That functional also gave the harmonic vibrations (by finite differences), the dipoles, the Mayer bond orders and the Hirshfeld charges, whose free atoms are spherical, spin-restricted Hartree–Fock ones.", "energies": "Single points on those structures in def2-TZVPD, with no counterpoise correction. ωB97M-V is the main method, and each molecule has the spin that is lowest in it. Open shells are unrestricted, and so is a singlet saddle, pair's complex or molecule with a partly filled d shell, where ωB97X-D3(BJ) finds that lower. Those states were tested for stability only in that functional, from which the others start. The d⁰ molecules of Cr, Ru and Os were tested too, unless a doubt says otherwise, but are taken as open shells only where all four functionals prefer that by 8 kJ/mol or more, since exact exchange favours it. Other singlet molecules are restricted and untested. r²SCAN has no exact exchange, and usually puts barriers too low. Spin–orbit coupling is left out, but for the levels of free O, OH and halogen atoms, which are from separate first-order PBE0 runs in our DFT code.", "thermal_terms": "Ideal gases at 1 bar, of rigid rotors with unscaled harmonic vibrations, each in one conformer. The entropy of modes under about 100 cm⁻¹ is damped by Grimme's formula. All the methods share these terms."}, "known_errors": ["Against measurements on small molecules, ωB97M-V missed three of our five marks. Its reaction enthalpies are off by 7 kJ/mol on average (8%) in 27 cases with no transition metal, which passed, and by 20 (24%) in 14 with one, which missed. Its 16 rates of abstraction are off threefold on average, which passed. Its 12 other rates are off twentyfold, and their changes between like cases by 106%, which missed. The worst are its only two of transition metals: Ti(NMe2)4 with NH3 is ten million times too slow, for no known reason, and Fe(CO)4 with H2, which changes spin, 20,000 times too fast. Its 20 activation energies are off by 7 kJ/mol (42%), which missed. In that order CCSD(T), which lacks that Ti case, is off by 6%, 16%, elevenfold, eightfold and 21%. Four more cases have no calculated rate. Nearly all the rates are of silanes and germanes, and none is of Mo, W, Ru, Rh or Ir, nor of an exchange between centres, a silylation, an addition to an oxo or a transfer of O.", "In 47 random cases with a rate, most of them small, a separate search from other random starts gave one over ten times higher in 1 (2%), by 300,000 times, and over ten times lower in 2.", "DFT refines only the potential's lowest saddle for a stage, unless that fails. "], "molecules": {"Cu(P(CH3)3)(acac)": {"spin": "singlet", "reacting_bonds": ["Cu–O 1.99 Å, order 0.41; summed over that group's 2 donor atoms, 0.83"], "charges_e": ["Cu +0.29"], "dipole_D": 3.92, "symmetry_number": 1}, "Si2H6": {"spin": "singlet", "reacting_bonds": ["Si–H 1.49 Å, order 0.95"], "charges_e": ["Si +0.20"], "dipole_D": 0.0, "symmetry_number": 6}, "CuH(P(CH3)3)": {"spin": "singlet", "reacting_bonds": ["Cu–H 1.54 Å, order 0.95"], "charges_e": ["Cu +0.06"], "dipole_D": 7.26, "symmetry_number": 3}, "CH3C(O)CHC(CH3)OSiH2SiH3": {"spin": "singlet", "reacting_bonds": ["Si–O 1.70 Å, order 0.93; summed over that group's 2 donor atoms, 1.09"], "charges_e": ["Si +0.28"], "dipole_D": 3.68, "symmetry_number": 1}}, "reaction_enthalpy_at_298_K_kJ_mol": {"ωB97M-V": 82.7, "PW6B95-D3(BJ)": 85.5, "PBE0-D3(BJ)": 91.2, "r²SCAN-D4": 102.4, "range": "19.7 kJ/mol, 22% of their mean size", "signs": "agree"}, "of_which_zero_point_kJ_mol": 1.1, "reaction_entropy_at_298_K_J_mol_K": 1.1, "ωB97M-V_reaction_free_energy_at_1_bar_kJ_mol": {"100 °C": 81.8, "200 °C": 81.0, "300 °C": 80.2, "400 °C": 79.2}, "paths": [{"whole_spin": "singlet", "tries": 184, "path": "The lowest found, which DFT didn't confirm whole, so it has no rate. A lower one may exist.", "stages": [{"no_saddle_in_DFT": "The potential has one between the reactants' complex and the products' complex. DFT converged no saddle from it.", "electronic_energy_of_the_potentials_saddle_over_the_free_reactants_kJ_mol": {"ωB97M-V": 61.7, "PW6B95-D3(BJ)": 55.9, "PBE0-D3(BJ)": 60.9, "r²SCAN-D4": 70.3, "range": "14.4 kJ/mol, 23% of their mean size", "signs": "agree"}}], "lowest_complexes_found": [{"what": "the reactants' complex", "enthalpy_over_the_free_reactants_at_298_K_kJ_mol": {"ωB97M-V": -28.3, "PW6B95-D3(BJ)": -32.8, "PBE0-D3(BJ)": -28.4, "r²SCAN-D4": -25.8, "range": "7.0 kJ/mol, 24% of their mean size", "signs": "agree"}, "entropy_at_298_K_J_mol_K": -167.7, "parting": ["Cu–O 2.00 Å, order 0.42; summed over that group's 2 donor atoms, 0.76", "Si–H 1.49 Å, order 0.89"], "forming": ["Cu–H 2.19 Å, order 0.06", "Si–O 2.91 Å, order 0.00"], "charge_on_the_first_reactants_atoms_e": 0.12}]}], "run_times": ["search over shapes, conformers and spins, with the learned potential OrbMol-v2 (28 atoms): 76 s on 16 vCPUs (AMD EPYC).", "ωB97X-D3(BJ) relaxations and vibrations, and single points in four functionals, in PySCF (28 atoms): 3,054 s on 16 vCPUs (AMD EPYC).", "search over shapes, conformers and spins, with the learned potential OrbMol-v2, 3 runs (8 to 21 atoms): 16 to 72 s each on 4 vCPUs (AMD EPYC, Intel Xeon).", "ωB97X-D3(BJ) relaxations and vibrations, and single points in four functionals, in PySCF (8 atoms): 60 s on 4 vCPUs (AMD EPYC).", "ωB97X-D3(BJ) relaxations and vibrations, and single points in four functionals, in PySCF, 2 runs (15 to 21 atoms): 425 to 1,073 s each on 8 vCPUs (AMD EPYC, Intel Xeon).", "search for a reaction's path, with the learned potential OrbMol-v2, 2 runs (36 atoms): 2,181 to 3,194 s each on 16 vCPUs (AMD EPYC).", "ωB97X-D3(BJ) saddle search and vibrations, and single points in four functionals, in PySCF (36 atoms): 17,476 s on 32 vCPUs (AMD EPYC).", "ωB97X-D3(BJ) relaxation of a complex, its vibrations, and single points in four functionals, in PySCF (36 atoms): 7,701 s on 32 vCPUs (AMD EPYC)."]}